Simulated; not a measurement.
{"film": "amorphous InGaZnO₄ (cooled at 270 K/ps)", "defect": "an added O₂ molecule", "series": "O₂ molecules in amorphous InGaZnO₄ (cooled at 270 K/ps), from site to site", "method": "Plane-wave PAW DFT in our DFT code, at the one k-point (¼, ¼, ¼) and at the film's own fixed lattice. r²SCAN found the structures, with the middle of a smooth cutoff at 330 eV in the searches and then at 540 eV. HSE06, DD-PBE0 and HISS are single points at those structures, at 510 eV. DD-PBE0 has 1/ε∞ = 0.279 of exact exchange, by the film's calculated ε∞, and HISS is a double range-separated hybrid. An even number of electrons was relaxed without spin, and then tested for a lower magnetic state in r²SCAN, but not in the hybrids. \"HSE06, relaxed\" is no single point, but has each structure converged again in HSE06. At each charge DFT relaxed starting structures about the site. Where a first round of those gave a form of the wanted sort, with an even number of electrons, a learned potential proposed more. The lowest form of that sort was taken, which needn't be the lowest in the cell. Where hops were searched, it then settled, step by step, into any lower minimum that it reaches with its charge kept, either over less than 0.2 eV or, if that minimum is no hop away, by a way no higher than its lowest hop. The film wasn't annealed about it. The two added O stay bonded: as a molecule at 0, a superoxide at −1 and a peroxide at −2. Unlike other even forms, the molecule was relaxed with spin, as a triplet, and has to keep at least 1.4 of its spin of 2 on its own atoms. Two separate added O may lie lower, and so may the charge −4, as two oxide ions. The first starts lay within about 3.5 Å of the chosen O, and were followed wherever they relaxed to. No dispersion correction was added, which would lower a molecule's energy in the film. Its turning and rattling are treated as harmonic vibrations, which is crude in a wide void. A hop moves the defect by over 1.5 Å, or changes which anions are bonded to each other. It keeps its charge all the way, and in r²SCAN has a barrier back of at least 0.15 eV. Ways on which the charge leaves for a band weren't aimed at, and don't count. A hop may only cross the void that it's in, and leaving that can take several times as much, so the lowest doesn't show how mobile it is. It starts beside its cell's widest void, so the barriers to leaving that are probably higher than those between narrower places. Only the triplet's moves to other voids were aimed at, and at most sites only to those in which the molecule has at least 1.6 of its spin. That shuts out narrow voids, and any where it shares its spin with the film's O. A way counts if it keeps 1.4 at every minimum, though it may have less at a saddle. Splitting, or bonding to the film's O as a singlet, may be easier. A hop's barrier is r²SCAN's highest saddle over the start, with no zero-point energy or correction for images. Where it has several, those within 0.1 eV of that one were tested too, and some lower ones, as where its prefactor is large. Its rate adds the waiting time over any of them that lengthens the wait by a quarter or more in some method. An untested one may still be the slowest. A rate is along that one way, and counts no time in any minimum but the start. A hop's end may fall further. A single hop may be undone, so these aren't the activation energies of diffusion. Climbing-image nudged elastic bands (NEBs) ran towards the likeliest neighbouring minima. A saddle was sought at each hump, and any that converged was relaxed down both sides, until saddles, or NEBs with no hump, joined the two ends, or a few rounds had run. The lowest hops found are given, with each sort of end in turn. Rates are from harmonic transition-state theory with quantum modes and no thermal expansion, times Skodje and Truhlar's tunnelling factor for a parabolic barrier. A prefactor is one saddle's rate divided by exp(−barrier/kT), so it includes the zero-point energy, which the barrier leaves out. Every method's rate has r²SCAN's prefactor, in which any other mode within 15 cm⁻¹ of zero counts as 15. The modes are the whole cell's, at the lower cutoff. Structures and charges are r²SCAN's. A way that was still unjoined after a few rounds of NEBs was dropped, unless those put it under every joined hop, in which case more were run. In, Ga and Zn count as bonded to O, F or N within 2.65, 2.35 and 2.5 Å, and to Cl within 0.35 more. Two anions are bonded within 2.1 Å, or 2.3 with Cl. A metal's count of O leaves out an added O₂. Its bond to O is broken or made if it passes that length by 0.15 Å on both sides.", "film's_making": "The film is modelled by 8 cubic, periodic and stoichiometric cells of 168 atoms, with no surface and no hydrogen of their own. A learned potential cooled each from a melt, at 270 K/ps from 1,900 to 700 K, at no pressure. r²SCAN relaxed the cells to zero pressure, though a cube keeps a shear stress of about 1 GPa, and aged them: it put a vacancy (neutral, and +2) or a proton at each O, or a hydride beside each metal atom, relaxed, undid that and relaxed again, and kept any form that was over 0.04 eV lower with no O–O or metal–metal bond. A wider search can still find lower ones. A sputtered or ALD film isn't made so, and its structure may differ.", "known_errors": "At 14 sites of seven such defects in two compositions, r²SCAN's search was repeated with about twice the starts and paths. Two, of F and Cl in an O's place, found lower starts and hadn't ended. Of the others' 14 lowest barriers, eight stayed within 0.05 eV, and six fell, by 3 to 23%, so a lower hop is often missed. Converged again in cells four times as large, in r²SCAN at the lower cutoff, 13 barriers moved by 0.06 eV (root mean square; 4% of their mean), and one of them by about 20%. Another, which moves 26 atoms, didn't converge there. At the same structures, 94 r²SCAN barriers, none of them O₂'s, differed in VASP by 0.05 eV (root mean square; 4% of their mean), and the oxide ion's by 9%. Against the RPA at the same structures, 131 barriers of F, Cl, N₂ and the oxide ion differed by 8% in r²SCAN, 4% in HSE06, 5% in DD-PBE0 and 14% in HISS (root mean squares, over their mean of 1.3 eV). These defects' prefactors weren't tested, and nor was the harmonic approximation.", "lab_check": "We know of no measured barrier or rate that is surely this defect's, so these values are unchecked.", "cell": {"atoms": "In24 Ga24 Zn24 O96", "side_Å": 13.05, "film's_density_g/cm³": 5.75}, "site": "cell 2, site 110, an O that was chosen beside its cell's widest void", "charges": [{"charge": "0", "start": {"it_is": "a triplet O₂ molecule", "bonds": ["O–O at 1.208 Å"], "its_anions": [{"atom": "O", "its_metals_(and_how_many_O_each_has)": "In at 2.57 Å (5 O)", "Bader_charge_e": -0.08, "spin": 0.89}, {"atom": "O", "its_metals_(and_how_many_O_each_has)": "none", "Bader_charge_e": -0.01, "spin": 0.97}]}, "other_charges'_lowest_forms,_with_electrons_at_the_conduction_edge": {"−1": {"away_Å": 0.8, "over_this_start,_with_that_move_but_no_barrier_eV": {"r²SCAN": -0.53, "HSE06": -0.77, "DD-PBE0": -1.19, "HISS": -1.18, "HSE06, relaxed": -0.8}}, "−2": {"away_Å": 1.8, "over_this_start,_with_that_move_but_no_barrier_eV": {"r²SCAN": -0.71, "HSE06": -1.04, "DD-PBE0": -1.85, "HISS": -1.73, "HSE06, relaxed": -1.11}}}, "search": "12 relaxations at neighbouring places, 6 NEBs and 3 saddles, some of which may be the same", "hops": [{"hop": "O₂ moves to another place", "its_move_Å": 4.88, "saddles_on_the_way": 1, "film's_change": {"furthest_move": "O by 5.11 Å", "move_over_0.5_Å": "4 O and 2 Zn", "bonds_broken": "1 Zn–O", "bonds_made": "1 In–O and 2 Zn–O"}, "saddle": {"its_unstable_mode_moves_most": "O", "bonds": ["O–O at 1.217 Å"], "its_anions": [{"atom": "O", "its_metals_(and_how_many_O_each_has)": "none", "Bader_charge_e": -0.06, "spin": 0.9}, {"atom": "O", "its_metals_(and_how_many_O_each_has)": "none", "Bader_charge_e": -0.1, "spin": 0.88}], "atoms_within_3.5_Å_of_the_moving_O_xyz": "O 0.00 0.00 0.00; O -0.80 -0.29 -0.87; O -0.09 -2.43 0.37; Zn 0.92 1.12 -2.08; O -0.58 2.20 -1.22; O -2.39 -0.21 1.08; Zn -1.95 1.85 0.05; O 0.88 2.36 0.97; Ga 1.43 -1.93 1.27; O 2.56 0.62 -0.85; O 1.95 -0.28 1.98; Ga 2.35 1.23 0.91; Ga -1.77 -2.00 1.10; O 1.32 -0.66 -2.83; Zn 2.59 -1.39 -1.51; Zn -0.25 -2.94 -1.54", "imaginary_wavenumber_cm⁻¹": 106}, "end": {"it_is": "a triplet O₂ molecule", "bonds": ["O–O at 1.209 Å"], "its_anions": [{"atom": "O", "its_metals_(and_how_many_O_each_has)": "none", "Bader_charge_e": -0.04, "spin": 0.93}, {"atom": "O", "its_metals_(and_how_many_O_each_has)": "none", "Bader_charge_e": -0.11, "spin": 0.85}]}, "end_over_the_start_eV": {"r²SCAN": 0.86, "HSE06": 1.01, "DD-PBE0": 1.02, "HISS": 1.11, "HSE06, relaxed": 1.01}, "barrier_eV": {"r²SCAN": 1.95, "HSE06": 2.14, "DD-PBE0": 2.16, "HISS": 2.34, "HSE06, relaxed": 2.11}, "barrier's_range_across_methods": {"eV": 0.39, "percent_of_their_mean": 18}, "zero-point_change_eV": -0.05, "rates": {"100 °C": {"prefactor_THz": 25.0, "log10_of_the_rate_per_second": {"r²SCAN": -12.9, "HSE06": -15.5, "DD-PBE0": -15.8, "HISS": -18.2, "HSE06, relaxed": -15.1}, "range_in_decades": 5.3}, "250 °C": {"prefactor_THz": 20.0, "log10_of_the_rate_per_second": {"r²SCAN": -5.5, "HSE06": -7.3, "DD-PBE0": -7.5, "HISS": -9.2, "HSE06, relaxed": -7.1}, "range_in_decades": 3.8}, "400 °C": {"prefactor_THz": 18.0, "log10_of_the_rate_per_second": {"r²SCAN": -1.3, "HSE06": -2.8, "DD-PBE0": -2.9, "HISS": -4.3, "HSE06, relaxed": -2.6}, "range_in_decades": 2.9}}}], "notes": ["In r²SCAN, HSE06, DD-PBE0, HISS and relaxed HSE06, another charge's lowest form lies under the top of every hop that was found, so it may sooner change its charge in a film that has free electrons. Doing so in place may take more."]}], "note_on_the_runs": "A run of rough relaxations has up to four, with the time of all and the steps of the longest.", "run_times": ["rough r²SCAN relaxations of a search, in our DFT code, 3 runs (170 atoms): 1,206 to 2,529 s each on 8 vCPUs (AMD EPYC, Intel Xeon).", "rough r²SCAN bands, with their saddles and descents, in our DFT code, 6 runs (170 atoms): 262 to 15,546 s each on 8 vCPUs (AMD EPYC, Intel Xeon).", "r²SCAN saddle search and single point, in our DFT code (170 atoms): 630 s on 16 vCPUs (AMD EPYC).", "single points in HSE06, DD-PBE0, HISS, with the search for lower states, in our DFT code, 2 runs (170 atoms): 164 to 168 s each on one H100.", "HSE06 saddle search and single point, in our DFT code (170 atoms): 161 s on one H100.", "r²SCAN relaxation and single point, in our DFT code (170 atoms): 801 s on 16 vCPUs (AMD EPYC).", "HSE06 relaxation and single point, in our DFT code (170 atoms): 65 s on one H100.", "the whole cell's rough r²SCAN force constants, by finite differences, in our DFT code, 2 runs (170 atoms): 307 to 374 s each on one H100."]}